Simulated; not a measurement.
{"formula": "Sr2InGe", "space_group": "Amm2", "property": "Bader charges", "method": {"name": "r²SCAN, with Bader's analysis of the density", "program": "our DFT code", "known_error": "In our tests on over 100 crystals, our DFT code's and VASP's mean charges of an element differed by 0.01 e in the median, and by about 0.3 e at most, in perchlorates, where our DFT code's match a calculation with all the electrons."}, "notes": ["A Bader charge is not an oxidation state: in a salt it's usually smaller, and in an alloy it also counts how the atoms share the space.", "Our own script averages the atoms' charges, and gives any maximum of the density on a bond between two like atoms of a non-metal or metalloid to those atoms.", "Electrons between the atoms, as in an electride, count as an atom's unless the density has a maximum there."], "values": {"mean_charges_e": {"Sr": 1.33, "In": -1.07, "Ge": -1.6}, "mean_basin_volumes_Å3": {"Sr": 22.7, "In": 42.5, "Ge": 42.0}}, "structure": {"cell": {"a": 4.475, "b": 4.819, "c": 12.047}, "sites": [["Sr", "2a", 0, 0, 0], ["Sr", "2b", 0.5, 0, 0.28], ["In", "2a", 0, 0, 0.7042], ["Ge", "2b", 0.5, 0, 0.5635]], "relaxed_in": "r²SCAN", "starting_structure": "a guess, made by putting other elements into a known structure and scaling its cell"}, "ground_state": {"method": "r²SCAN", "program": "our DFT code", "energy_above_hull_meV_per_atom": 3, "magnetic_order": "none"}, "run_times": {"this_property": ["Our DFT code, r²SCAN single point with Bader charges (4 atoms, 1,600 k-points): 46 s on 4 vCPUs (AMD EPYC)."]}}